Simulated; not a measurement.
{"material": "Cmc2₁ Bi₂GeO₅(100) on I4/mcm Ba₃SiO₅(110)", "family": "junctions of semiconductors and insulators", "design": {"substrate": "Ba3SiO5", "film": "Bi2GeO5", "fit": 1}, "method": "One abrupt interface between two stoichiometric slabs in vacuum, at 0 K, with the film strained to the substrate. Indices are on the axes of each space group's standard setting. Each crystal was relaxed beforehand in r²SCAN+rVV10 in VASP. The learned potential PET-MAD ranked its faces and endings, and with D3 chose the arrangement, and but for magnetic metals and some other magnets set the film's thinning and inner displacements and each slab's far face, which DFT holds as they are. r²SCAN+rVV10 in our DFT code (PAW, 480 eV, dipole correction) relaxed up to 6 Å on each side of the interface, and the same atoms of each slab alone, for up to three pairs of endings. The values are those of the pair with the highest work of separation less the cost of its two cuts, which is the potential's less what the bare slabs gain in DFT. Band edges are those of the unstrained bulk crystals in HSE06, plus any spin–orbit shift, lined up by the atoms' potentials in each slab's middle, and followed to the interface along any field there. The spin–orbit shifts of Bi₂GeO₅ are HSE06's own, on that build. They're how far the whole zone's edges move, against the mean potential, when the coupling is turned on. The spin–orbit shifts of Ba₃SiO₅ are from r²SCAN in VASP.", "check_against_measurements": {"summary": "The valence offsets were compared with published measurements on 103 pairs, whatever face was measured, and the conduction offsets on 40, many of them derived from measured gaps. They were 0.91 and 0.93 eV off (root mean square). Half of the valence offsets were within 0.38 eV, but 19 missed by over 1 eV, and the worst by 3.9 eV. Sorted afterwards, those with a face that is said to be made neutral by a partly filled plane, or with a warning of a field, did no better than predicting no change, and those with a gap of over 6 eV were about 1.2 eV off. The work and the dipole are unchecked. About a fifth of the library was added after this comparison: most of its magnets, ordered alloys and semimetals, every crystal of over 24 atoms, and those with Pr, Nd or a noble gas.", "properties": {"valence offset": {"bar": "missed, with a mean error in a change of 0.92 eV, against a bar of 0.35 and 1.76 for predicting no change", "least_change_taken_as_resolved": "0.95 eV"}, "conduction offset": {"bar": "missed, with a mean error in a change of 0.70 eV, against a bar of 0.35 and 1.42 for predicting no change", "least_change_taken_as_resolved": "0.95 eV"}}}, "known_limit": "Our DFT code often warns that a k-mesh, which is shifted off Γ, lacks the crystal's symmetry. For 107 bulk crystals with that warning, the HSE06 gaps were within 0.1 eV of VASP's. Its effect on the slabs is untested.", "warnings": ["Nothing tests how far the two crystals would react in time, or whether this interface could be grown. Other faces, endings or oxygen contents can give very different values."], "caution": "Some of these results are doubtful; see the notes after them.", "substrate": {"formula": "Ba3SiO5", "space_group": "I4/mcm", "lattice_lengths_A": [7.252, 7.252, 11.241], "face": "(110)", "cells_in_the_ending": 1, "outer_planes_before_relaxing": "Ba₂O₂, Ba at 0.7 Å, O₂ at 1.3 Å, Ba₂Si₂O₄ at 2.6 Å", "on_the_relaxed_bare_face": "each element's outermost atom lies at a depth of 0.0 Å for O, 0.1 Å for Ba and 2.5 Å for Si", "hse06_gap_eV": 4.94, "r2scan_rvv10_gap_without_spin_orbit_coupling_eV": 3.93, "spin_orbit_coupling_included": true, "bare_ionisation_energy_eV": 4.62, "bare_electron_affinity_eV": -0.32}, "film": {"formula": "Bi2GeO5", "space_group": "Cmc2_1", "lattice_lengths_A": [15.671, 5.484, 5.356], "face": "(100)", "cells_in_the_ending": 1, "outer_planes_before_relaxing": "O₂, Bi₂ at 1.3 Å, O₂ at 2.4 Å (the cut goes through a plane of O₄, and leaves it partly filled, with O₂)", "on_the_relaxed_bare_face": "each element's outermost atom lies at a depth of 0.0 Å for O, 0.2 Å for Bi and 3.7 Å for Ge", "note": "The lattice lengths are the unstrained crystal's, and the bare levels the strained film's.", "hse06_gap_eV": 3.43, "r2scan_rvv10_gap_without_spin_orbit_coupling_eV": 2.92, "spin_orbit_coupling_included": true, "bare_ionisation_energy_eV": 6.56, "bare_electron_affinity_eV": 3.13}, "fit": "2 cells of Bi₂GeO₅(100) on 1 of Ba₃SiO₅(110), with [011] along [1-11], in 57.6 Å² and 168 atoms; the film is strained by +2.5% and −4.3% in the plane and +0.6% along its normal", "values": {"valence_offset_eV": -0.26, "conduction_offset_eV": -1.77, "work_of_separation_J_per_m2": 1.5, "shortest_distance_across_A": 2.13, "interface_dipole_eV": 1.68, "alignment": "staggered (type II), with the lower conduction edge in Bi₂GeO₅ and the higher valence edge in Ba₃SiO₅"}, "standard_errors": {}, "definitions": {"valence_offset_eV": "The film's valence edge less the substrate's.", "conduction_offset_eV": "The film's conduction edge less the substrate's.", "work_of_separation_J_per_m2": "The energy to part the interface into two relaxed slabs, with the film still strained.", "shortest_distance_across_A": "The shortest distance between an atom of the substrate and one of the film.", "interface_dipole_eV": "How far joining raises the film's levels against the substrate's, from where a common vacuum level puts them."}, "search": ["the learned potential PET-MAD, with D3's dispersion, relaxed 32 placings of 3 pairs of endings, and has a work of separation of 1.49 J/m² for this one", "Ba₃SiO₅ ends, before relaxing and in one cell of its face, in Ba₂O₂, Ba at 0.7 Å, O₂ at 1.3 Å, Ba₂Si₂O₄ at 2.6 Å", "Bi₂GeO₅ ends, before relaxing and in one cell of its face, in O₂, Bi₂ at 1.3 Å, O₂ at 2.4 Å (the cut goes through a plane of O₄, and leaves it partly filled, with O₂)"], "other_endings": ["in the same DFT with Ba₃SiO₅ ending in BaO, Ba at 0.7 Å, O₂ at 1.3 Å, Ba₂Si₂O₄ at 2.6 Å (the cut goes through a plane of Ba₂O₂, and leaves it partly filled, with BaO), which ranks 0.35 J/m² behind: valence offset −1.14 eV, conduction offset −2.64 eV, dipole +1.74 eV and work of separation 1.12 J/m², with a bare ionisation energy of 3.69 eV for Ba₃SiO₅ and Bi–O nearest across (its joined cell's furthest atom, of Ba, moved 3.38 Å; less sure, for a rearranged joined cell, a rearranged bare slab and the start of a reaction or of mixing)", "in the same DFT with Ba₃SiO₅ ending in Ba, O₂ at 0.6 Å, Ba₂Si₂O₄ at 1.9 Å, which ranks 0.46 J/m² behind: valence offset −1.11 eV, conduction offset −2.62 eV, dipole +1.04 eV and work of separation 1.05 J/m², with a bare ionisation energy of 4.41 eV for Ba₃SiO₅ and Bi–O nearest across (its joined cell's furthest atom, of O, moved 1.96 Å; less sure, for a rearranged joined cell, a rearranged bare slab and the start of a reaction or of mixing)"], "bonding": "shortest distance across 2.13 Å (Bi–O, the film's atom first); contacts within 1.17 times their covalent radii and 0.7 Å of both atoms' shortest: Bi–O 3.5 per nm² at 2.13–2.19 Å, O–Ba 8.7 per nm² at 2.49–2.75 Å", "structure": {"cell_A": [[7.608, 0.0, 0.0], [-0.696, 7.576, 0.0], [0.0, 0.0, 57.6]], "symbols": "Ba O O Ba Ba Si Si O O O O O O Ba Ba Ba O O Ba O O Ba Ba Si Si O O O O O O Ba Ba Ba O O Ba O O Ba Ba Si Si O O O O O O Ba Ba Ba O O Ba O O Ba Ba Si Si O O O O O O Ba Ba Ba O O O O Bi Bi O O Ge Ge O O O O Bi Bi O O O O Bi Bi O O Ge Ge O O O O Bi Bi O O O O Bi Bi O O Ge Ge O O O O Bi Bi O O O O Bi Bi O O Ge Ge O O O O Bi Bi O O O O Bi Bi O O Ge Ge O O O O Bi Bi O O O O Bi Bi O O Ge Ge O O O O Bi Bi O O", "substrate_atoms": 72, "positions_from_the_learned_potential_A": [[1.72, 1.9, 6.55], [3.86, 6.89, 6.96], [6.52, 4.48, 6.96], [6.36, 6.98, 8.09], [4.0, 4.39, 8.1], [-0.29, 3.73, 8.13], [3.74, 0.05, 8.13], [3.8, 1.72, 8.09], [7.26, 2.07, 8.09], [1.39, 7.42, 8.08], [1.37, 3.94, 8.1], [6.67, 4.32, 9.54], [3.69, 7.04, 9.54], [1.73, 1.89, 10.1], [1.38, 5.68, 10.72], [5.53, 1.9, 10.72], [3.5, 3.84, 10.68], [6.87, 7.53, 10.68], [5.18, 5.68, 11.43], [0.38, 3.13, 12.02], [3.08, 0.66, 12.02], [2.98, 3.27, 13.34], [0.47, 0.52, 13.34], [3.8, 0.0, 13.34], [7.26, 3.79, 13.34], [-0.19, 5.42, 13.34], [2.95, 5.94, 13.34], [5.65, 3.48, 13.34], [5.42, 0.31, 13.34], [3.08, 0.66, 14.65], [0.38, 3.13, 14.65], [5.18, 5.68, 15.2], [5.53, 1.89, 15.9], [1.38, 5.68, 15.9], [0.0, 0.0, 15.9], [3.46, 3.79, 15.9], [1.73, 1.89, 16.6], [3.83, 6.91, 17.15], [6.53, 4.45, 17.15], [6.44, 7.06, 18.47], [3.93, 4.3, 18.47], [7.26, 3.79, 18.47], [3.8, 0.0, 18.47], [3.96, 1.63, 18.47], [7.1, 2.15, 18.47], [1.5, 7.27, 18.47], [1.26, 4.1, 18.47], [6.53, 4.45, 19.78], [3.83, 6.91, 19.78], [1.73, 1.89, 20.33], [1.37, 5.69, 21.02], [5.56, 1.9, 21.02], [3.41, 3.76, 21.1], [0.04, 0.04, 21.04], [5.19, 5.71, 21.76], [0.35, 3.1, 22.25], [3.08, 0.67, 22.41], [2.97, 3.25, 23.62], [0.53, 0.56, 23.65], [3.21, 7.54, 23.63], [7.22, 3.84, 23.51], [-0.15, 5.46, 23.43], [3.04, 5.9, 23.61], [5.6, 3.55, 23.51], [5.51, 0.29, 23.52], [3.37, 0.53, 25.06], [0.28, 3.23, 24.86], [4.83, 6.03, 26.01], [5.56, 2.1, 25.86], [1.27, 5.56, 25.88], [-0.59, 7.41, 26.17], [3.78, 3.8, 26.62], [2.18, 6.13, 51.04], [4.94, 7.1, 51.05], [3.88, 0.21, 50.23], [7.18, 0.66, 50.23], [1.34, 4.88, 48.68], [0.32, 2.35, 48.69], [1.63, 1.93, 47.64], [0.8, 6.16, 47.64], [6.66, 6.5, 47.97], [2.13, 0.22, 47.98], [1.2, 2.17, 45.98], [1.09, 5.75, 45.97], [7.25, 0.42, 44.99], [3.66, 0.22, 44.99], [5.42, 0.22, 43.69], [2.93, 5.97, 43.69], [1.55, 0.29, 43.7], [6.8, 5.91, 43.7], [1.59, 2.11, 42.4], [1.02, 6.1, 42.41], [6.73, 7.36, 41.28], [2.98, 0.34, 41.28], [3.74, 0.03, 39.76], [7.03, 0.5, 39.75], [1.14, 4.72, 39.76], [0.18, 2.12, 39.76], [2.98, 0.34, 38.23], [6.73, 7.36, 38.22], [1.02, 6.1, 37.1], [1.58, 2.12, 37.11], [6.8, 5.91, 35.81], [1.55, 0.29, 35.81], [2.93, 5.97, 35.82], [5.42, 0.23, 35.82], [3.66, 0.22, 34.51], [7.25, 0.42, 34.53], [1.2, 5.56, 33.39], [0.93, 2.16, 33.25], [1.74, 1.84, 31.75], [0.81, 6.14, 31.8], [6.68, 6.66, 31.79], [2.32, 0.16, 31.58], [1.01, 2.19, 30.2], [1.09, 5.12, 30.44], [0.39, 0.35, 28.22], [4.58, 0.06, 29.4], [5.61, 6.73, 28.55], [2.93, 6.18, 27.92], [6.33, 2.35, 51.04], [1.48, 3.31, 51.05], [-0.27, 4.0, 50.23], [3.03, 4.45, 50.23], [5.49, 1.09, 48.68], [3.77, 6.13, 48.69], [5.09, 5.72, 47.64], [4.95, 2.37, 47.64], [3.21, 2.71, 47.97], [5.59, 4.01, 47.98], [4.66, 5.96, 45.98], [5.24, 1.96, 45.97], [3.1, 4.21, 44.99], [7.12, 4.01, 44.99], [1.27, 4.01, 43.69], [7.08, 2.18, 43.69], [5.01, 4.08, 43.7], [3.35, 2.12, 43.7], [5.04, 5.9, 42.4], [5.18, 2.31, 42.41], [3.27, 3.57, 41.28], [6.44, 4.13, 41.28], [7.2, 3.82, 39.76], [2.88, 4.29, 39.75], [5.29, 0.93, 39.76], [3.63, 5.91, 39.76], [6.44, 4.13, 38.23], [3.27, 3.58, 38.22], [5.17, 2.31, 37.1], [5.04, 5.9, 37.11], [3.35, 2.12, 35.81], [5.01, 4.08, 35.81], [7.08, 2.18, 35.82], [1.27, 4.02, 35.82], [7.12, 4.01, 34.51], [3.1, 4.21, 34.53], [5.29, 1.83, 33.59], [4.53, 6.05, 33.56], [5.18, 5.76, 31.98], [4.99, 2.43, 32.0], [3.26, 2.78, 31.76], [5.73, 4.07, 31.9], [3.99, 6.03, 30.74], [5.72, 1.56, 30.71], [2.97, 4.19, 28.61], [7.2, 3.61, 29.49], [1.0, 3.99, 27.92], [6.67, 1.92, 28.09]], "relaxed_positions_A": [[1.72, 1.9, 6.55], [3.86, 6.89, 6.96], [6.52, 4.48, 6.96], [6.36, 6.98, 8.09], [4.0, 4.39, 8.1], [-0.29, 3.73, 8.13], [3.74, 0.05, 8.13], [3.8, 1.72, 8.09], [7.26, 2.07, 8.09], [1.39, 7.42, 8.08], [1.37, 3.94, 8.1], [6.67, 4.32, 9.54], [3.69, 7.04, 9.54], [1.73, 1.89, 10.1], [1.38, 5.68, 10.72], [5.53, 1.9, 10.72], [3.5, 3.84, 10.68], [6.87, 7.53, 10.68], [5.18, 5.68, 11.43], [0.38, 3.13, 12.02], [3.08, 0.66, 12.02], [2.98, 3.27, 13.34], [0.47, 0.52, 13.34], [3.8, 0.0, 13.34], [7.26, 3.79, 13.34], [-0.19, 5.42, 13.34], [2.95, 5.94, 13.34], [5.65, 3.48, 13.34], [5.42, 0.31, 13.34], [3.08, 0.66, 14.65], [0.38, 3.13, 14.65], [5.18, 5.68, 15.2], [5.53, 1.89, 15.9], [1.38, 5.68, 15.9], [0.0, 0.0, 15.9], [3.46, 3.79, 15.9], [1.73, 1.89, 16.6], [3.83, 6.91, 17.15], [6.53, 4.45, 17.15], [6.44, 7.06, 18.47], [3.93, 4.3, 18.47], [7.26, 3.79, 18.47], [3.8, 0.0, 18.47], [3.96, 1.63, 18.47], [7.1, 2.15, 18.47], [1.5, 7.27, 18.47], [1.26, 4.1, 18.47], [6.53, 4.45, 19.78], [3.83, 6.91, 19.78], [1.73, 1.89, 20.33], [1.37, 5.69, 21.02], [5.55, 1.9, 21.03], [3.41, 3.75, 21.1], [0.04, 0.03, 21.03], [5.19, 5.7, 21.76], [0.36, 3.09, 22.26], [3.07, 0.67, 22.4], [2.96, 3.25, 23.63], [0.53, 0.56, 23.64], [3.2, 7.54, 23.63], [7.21, 3.84, 23.51], [-0.17, 5.46, 23.42], [3.03, 5.9, 23.6], [5.6, 3.54, 23.49], [5.51, 0.29, 23.51], [3.37, 0.52, 25.05], [0.26, 3.24, 24.87], [4.86, 6.01, 25.99], [5.55, 2.08, 25.86], [1.28, 5.59, 25.87], [-0.59, 7.42, 26.16], [3.77, 3.8, 26.58], [2.16, 6.12, 51.03], [4.92, 7.08, 51.04], [3.86, 0.19, 50.22], [7.17, 0.65, 50.22], [1.32, 4.87, 48.67], [0.3, 2.33, 48.68], [1.62, 1.91, 47.63], [0.79, 6.14, 47.63], [6.64, 6.48, 47.96], [2.12, 0.2, 47.96], [1.19, 2.16, 45.96], [1.07, 5.74, 45.96], [7.23, 0.4, 44.97], [3.64, 0.21, 44.98], [5.41, 0.21, 43.67], [2.91, 5.96, 43.68], [1.53, 0.27, 43.69], [6.79, 5.89, 43.69], [1.57, 2.1, 42.38], [1.01, 6.09, 42.39], [6.71, 7.34, 41.27], [2.97, 0.32, 41.27], [3.73, 0.02, 39.74], [7.02, 0.48, 39.74], [1.12, 4.7, 39.74], [0.16, 2.11, 39.74], [2.97, 0.32, 38.22], [6.71, 7.35, 38.21], [1.0, 6.09, 37.09], [1.57, 2.1, 37.1], [6.79, 5.89, 35.79], [1.53, 0.28, 35.8], [2.91, 5.96, 35.81], [5.41, 0.21, 35.81], [3.65, 0.2, 34.5], [7.24, 0.4, 34.51], [1.19, 5.58, 33.39], [0.95, 2.17, 33.25], [1.75, 1.85, 31.75], [0.81, 6.15, 31.79], [6.68, 6.66, 31.76], [2.32, 0.16, 31.56], [1.0, 2.21, 30.2], [1.09, 5.13, 30.43], [0.39, 0.37, 28.21], [4.58, 0.06, 29.39], [5.61, 6.75, 28.54], [2.95, 6.17, 27.9], [6.32, 2.33, 51.03], [1.46, 3.29, 51.04], [-0.29, 3.98, 50.22], [3.01, 4.43, 50.22], [5.47, 1.08, 48.67], [3.76, 6.12, 48.68], [5.07, 5.7, 47.63], [4.94, 2.35, 47.63], [3.19, 2.7, 47.96], [5.57, 3.99, 47.96], [4.64, 5.94, 45.96], [5.22, 1.95, 45.96], [3.08, 4.19, 44.97], [7.1, 4.0, 44.98], [1.25, 4.0, 43.67], [7.06, 2.17, 43.68], [4.99, 4.06, 43.69], [3.33, 2.11, 43.69], [5.03, 5.88, 42.38], [5.16, 2.3, 42.39], [3.25, 3.55, 41.27], [6.42, 4.11, 41.27], [7.18, 3.8, 39.74], [2.87, 4.27, 39.74], [5.27, 0.91, 39.74], [3.62, 5.89, 39.74], [6.42, 4.11, 38.22], [3.25, 3.56, 38.21], [5.16, 2.3, 37.09], [5.02, 5.89, 37.1], [3.33, 2.1, 35.79], [4.99, 4.06, 35.8], [7.07, 2.17, 35.81], [1.25, 4.0, 35.81], [7.1, 3.99, 34.5], [3.08, 4.19, 34.51], [5.28, 1.84, 33.59], [4.54, 6.05, 33.54], [5.18, 5.75, 31.96], [4.99, 2.42, 31.99], [3.27, 2.78, 31.74], [5.74, 4.05, 31.87], [4.0, 6.02, 30.72], [5.72, 1.52, 30.72], [2.98, 4.19, 28.59], [7.22, 3.64, 29.48], [1.01, 4.0, 27.91], [6.66, 1.93, 28.09]], "largest_force_eV_per_A": 0.054}, "notes_on_the_results": {"warnings": ["Bi₂GeO₅'s bare levels, and so the dipole, are those of its partly filled plane, and may be far from a real surface's. So may the line-up, where the crystals hardly bond.", "The joined cell has rearranged, moving an atom of O in Bi₂GeO₅ by 1.5 Å, and another search could end elsewhere.", "Alone, the slab of Bi₂GeO₅ has rearranged, moving an atom of O by 2.4 Å. Its bare levels are that slab's, and the work is measured against it.", "In the joined cell, through much of the slab of Bi₂GeO₅, some distances between neighbours have changed by about 0.3 Å beyond any strain, so it may no longer have the structure that is named.", "The comparison with measurements had no search of the whole zone, and took every spin–orbit shift from r²SCAN, so it doesn't test how the edges of Bi₂GeO₅ are found here."]}, "run_times": ["structure search with the learned potential PET-MAD and D3 (168 atoms): 667 s on 16 vCPUs (AMD EPYC).", "r²SCAN+rVV10 potentials and edges of a bulk crystal in our DFT code, 2 runs (16 to 18 atoms): 9 to 19 s each on 16 vCPUs (AMD EPYC).", "HSE06 band edges of a bulk crystal in our DFT code, 2 runs (16 to 18 atoms): 22 to 34 s each on 16 vCPUs (Intel Xeon).", "r²SCAN+rVV10 relaxation of a slab in our DFT code, 7 runs (72 to 168 atoms): 54 to 482 s each on 16 vCPUs (AMD EPYC, Intel Xeon).", "r²SCAN+rVV10 single point of a slab in our DFT code, 7 runs (72 to 168 atoms): 78 to 545 s each on 16 vCPUs (Intel Xeon).", "HSE06 band edges of Ba₃SiO₅, at listed points and over the zone, in our DFT code (18 atoms): 20 s on 16 vCPUs (AMD EPYC).", "HSE06 band edges of Bi₂GeO₅, at listed points and over the zone, in our DFT code (16 atoms): 24 s on 16 vCPUs (Intel Xeon).", "HSE06 band edges of Bi₂GeO₅ over the zone, without and with spin–orbit coupling, each started from r²SCAN, in our DFT code (16 atoms): 368 s on 16 vCPUs (Intel Xeon)."]}